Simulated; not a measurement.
{"property": "nucleation of a metal on a surface: a small cluster", "metal": "Rh", "atoms": 3, "substrate": "bare bixbyite In₂O₃(111)", "series": ["Rh clusters on bare bixbyite In₂O₃(111), by the number of atoms", "Clusters of 3 atoms on bare bixbyite In₂O₃(111), by the metal", "Clusters of 3 Rh atoms, by the substrate"], "slab": "The slab was cut from the bulk crystal, with 3 trilayers, of which the lowest is held. Its back is bare and relaxed. Its cell has 120 atoms. A metal can give electrons to this oxide's low empty band. Its energies would then depend more on the cell, the k-mesh and any self-trapping, which weren't tested here.", "method": "Plane-wave PAW DFT, with a dipole correction, a 2×2 k-mesh and 0.03 eV of Gaussian smearing, from which the energies are extrapolated to none. r²SCAN+rVV10 (cutoff 570 eV) chose the structures. PBEsol (510 eV) and rev-vdW-DF2 (510 eV) relaxed those again wherever they give a value, with no wider search. All are on r²SCAN+rVV10's lattice. In the DFT code each final energy had a search for lower electronic states with collinear spins, which doesn't try every magnetic order. There is no spin–orbit, zero-point or thermal term, and no vibrations were calculated. The free atom is in each method's lowest state, which needn't be the real atom's.", "search": "The learned potentials PET-MAD-S v1.6.0 and PET-OMat-S v1.0.0 (with D3) and a third one relaxed 594 random, grown and altered starts, some of them as deep as the lone adatom, and any that split or came within 4.3 Å of its periodic image was dropped. r²SCAN+rVV10 at 450 eV on a 1×1 k-mesh shifted off Γ began to relax 14 of their low structures, and went on with 3, of which 1 had the full settings. A potential also chose some of the relaxations' steps, but every structure here ends on DFT's own forces (at most 0.06 eV/Å, or 0.08 in the other relaxed methods). The lone adatom was relaxed from a structure that another search had found.", "definitions": "On the learned potentials most of this metal's clusters break bonds of this surface, so flat and heaped ones aren't compared. The energies are of the lowest structure that was met by relaxing clusters onto the surface, and include any reaction, so the binding against free atoms is only a lower bound. A positive binding is a gain.", "known_errors": "This method missed our own marks against measurements. In r²SCAN+rVV10, dimers' binding on metals had a median error of 47% (0.09 eV; always guessing the measured median gives 34%), too strong in 6 of 14, with the right sign in 10 of 11 changes over 0.1 eV. Lone atoms' binding, nearly all on metals, had a median error of 26% (0.53 eV; always guessing the measured median gives 15%), too strong in 21 of 26, with the right sign in 48 of 62 changes over 0.1 eV. Whether the flat cluster of six is the lower gave the observed wetting in 50 of 59 pairs, and wrongly said 'wets' in 9 and 'does not wet' in 0, while guessing that metals alone are wetted gets 50. No nitride, silica or passivated face was among these. A search of twice the effort from another seed, on 5 random pairs of this sort, ended over 0.1 eV lower for 3 of 10 structures and as much higher for 1 (by at most 0.6 eV, or 4% of that one's binding against free atoms).", "doubts": ["Some of these results are doubtful; see the notes after them."], "energies_eV": {"binding per atom, against lone adatoms": {"r²SCAN+rVV10": -0.74, "PBEsol": -0.98, "rev-vdW-DF2": -1.3}, "energy per atom over the bulk metal": {"r²SCAN+rVV10": 2.02, "PBEsol": 1.96, "rev-vdW-DF2": 1.94}, "binding per atom, against free atoms": {"r²SCAN+rVV10": 3.77, "PBEsol": 4.72, "rev-vdW-DF2": 4.17}}, "agreement_on_the_sign": {"binding per atom, against lone adatoms": "all 3 methods agree"}, "structures_in_r²SCAN+rVV10": {"surface_cell_ang": [[14.32, 0.0], [-7.16, 12.4]], "lowest": {"shape": "planar", "distances_between_neighbours_ang": [2.4, 2.48, 2.49], "each_atom's_nearest_in_the_slab_ang": ["O 1.92", "O 1.83", "O 1.85"], "heights_over_the_clean_slab's_highest_atom_but_H_ang": [1.0, 0.79, 0.5], "slab_bonds_parted": {"In–O": 5}, "largest_move_of_a_slab_atom_but_H_ang": 2.11, "bader_charge_e": 0.3, "atoms'_Hirshfeld_moments_muB": [0.0, 0.6, 0.2], "moment_of_the_cell_muB": 1.0, "highest_filled_and_lowest_empty_level_on_the_mesh_from_the_vacuum_eV": [-5.75, -5.34], "binding_within_the_cluster_lifted_off_and_frozen_eV": 5.62, "binding_of_that_frozen_cluster_to_the_slab_eV": 5.69, "distance_to_its_periodic_image_ang": 11.9, "atoms_from_its_middle_ang": ["Rh -1.16 0.74 0.24", "Rh -0.10 -1.40 0.02", "Rh 1.26 0.66 -0.26"], "nearest_slab_atoms_ang": ["O -0.30 -3.22 0.20", "O 3.00 1.24 0.02", "O -2.74 0.56 -0.84", "In -0.19 2.09 -1.83", "In -2.19 -1.45 -1.55", "In 1.90 -1.36 -1.86", "In 3.16 1.77 -2.02", "In 0.05 -4.26 -1.57", "O 1.56 3.33 -2.20"]}}, "lone_adatom": {"binding_against_the_free_atom_eV": {"r²SCAN+rVV10": 4.51, "PBEsol": 5.7, "rev-vdW-DF2": 5.47}, "in_r²SCAN+rVV10": {"each_atom's_nearest_in_the_slab_ang": ["O 2.05, O 2.05, O 2.05, O 2.07, O 2.07, O 2.07"], "heights_over_the_clean_slab's_highest_atom_but_H_ang": [-1.17], "slab_bonds_parted": {"In–In": 3, "In–O": 3}, "largest_move_of_a_slab_atom_but_H_ang": 2.39, "bader_charge_e": 1.33, "atoms'_Hirshfeld_moments_muB": [0.0], "moment_of_the_cell_muB": 0.0, "work_function_eV": 4.16}}, "free_atom's_unpaired_electrons": {"r²SCAN+rVV10": 3.0, "PBEsol": 3.0, "rev-vdW-DF2": 3.0, "HSE06+D3(BJ)": 3.0}, "bulk_metal_cohesive_energy_eV": {"r²SCAN+rVV10": 5.79, "PBEsol": 6.67, "rev-vdW-DF2": 6.11}, "clean_slab_in_r²SCAN+rVV10": {"band_edges_from_the_vacuum_on_a_3x3_mesh_through_Gamma_eV": [-6.5, -5.1]}, "other_runs": "Those of the lone adatom, the clean slab and the other references are in this pair's record of two atoms, and each smaller cluster's in its own.", "notes_on_the_results": {"doubts": ["The lone adatom lies 1.2 Å below the slab's highest atom but H, and so in the surface or a hollow of it.", "An atom of the lowest cluster of 2 lies 1.4 Å below the slab's highest atom but H, and so in the surface or a hollow of it.", "In r²SCAN+rVV10 the lone adatom has sunk into the surface, while 3 of the 3 atoms of the cluster that the energies use lie over 1.5 Å higher. So its bindings against lone adatoms include the cost of bringing those up, and don't say how atoms bind when they meet on top of the surface.", "The lowest cluster of 2 lies at another depth than this size's, by over 1.5 Å. So a binding that counts from such a one includes a change of place, and can be large and of either sign.", "No energy in HSE06+D3(BJ) is given that would use r²SCAN+rVV10's lowest cluster of 2. ", "On the learned potentials, bonds of the slab parted under 56% of the clusters of four that were let down on it. Such structures are many, so a lower one may well have been missed, for the lone adatom too.", "The program questioned the state or energy of the lowest cluster of 2 in HSE06+D3(BJ) (gap_may_close)."]}, "run_times": ["relaxations with a learned potential, and not DFT, 2 runs (123 atoms): 8 to 10 s each on one shared H100.", "search for a cluster's structures on the learned potential PET-MAD-S v1.6.0 (123 atoms): 1,234 s on 8 vCPUs (AMD EPYC).", "search for a cluster's structures on the learned potential PET-OMat-S v1.0.0 (123 atoms): 831 s on 8 vCPUs (Intel Xeon).", "r²SCAN+rVV10 points of a first look at a cluster, in the DFT code, 6 runs (123 atoms): 337 to 1,046 s each on 8 vCPUs (AMD EPYC, AMD EPYC 9755, Intel Xeon).", "r²SCAN+rVV10 points of a first look at a cluster (first steps chosen on PET-MAD-S v1.6.0, corrected to them), in the DFT code, 2 runs (123 atoms): 466 to 1,843 s each on 8 vCPUs (AMD EPYC 9755, Intel Xeon).", "r²SCAN+rVV10 points of a first look at a cluster (first steps chosen on PET-OMat-S v1.0.0, corrected to them), in the DFT code (123 atoms): 985 s on 8 vCPUs (AMD EPYC 9755).", "r²SCAN+rVV10 points that relax a cluster, in the DFT code (123 atoms): 339 s on 8 vCPUs (Intel Xeon).", "r²SCAN+rVV10 points that relax a cluster (first steps chosen on PET-MAD-S v1.6.0, corrected to them), in the DFT code (123 atoms): 263 s on 8 vCPUs (Intel Xeon).", "r²SCAN+rVV10 points that relax a cluster (first steps chosen on PET-OMat-S v1.0.0, corrected to them), in the DFT code (123 atoms): 398 s on 8 vCPUs (Intel Xeon).", "r²SCAN+rVV10 points that relax a cluster, with the search for lower states, in the DFT code (123 atoms): 1,000 s on 16 vCPUs (Intel Xeon).", "search for a cluster's structures at the lone adatom's depth, on the learned potential PET-MAD-S v1.6.0, 2 runs (123 atoms): 436 to 442 s each on 16 vCPUs (AMD EPYC).", "search for a cluster's structures at the lone adatom's depth, on the learned potential PET-OMat-S v1.0.0, 2 runs (123 atoms): 224 to 241 s each on 16 vCPUs (AMD EPYC, Intel Xeon).", "r²SCAN+rVV10 points of a first look at a cluster (first steps chosen on PET-MAD-S v1.6.0, corrected to them), in the DFT code, 2 runs (123 atoms): 27 to 28 s each on one H100.", "r²SCAN+rVV10 points of a first look at a cluster (first steps chosen on PET-OMat-S v1.0.0, corrected to them), in the DFT code, 3 runs (123 atoms): 21 to 59 s each on one H100.", "PBEsol points that relax a cluster, with the search for lower states, in the DFT code (123 atoms): 639 s on 16 vCPUs (Intel Xeon 6975P-C).", "rev-vdW-DF2 points that relax a cluster, with the search for lower states, in the DFT code (123 atoms): 796 s on 16 vCPUs (Intel Xeon).", "r²SCAN+rVV10 single points of a cluster lifted off its slab, with the search for lower states, in the DFT code (3 atoms): 412 s on 8 vCPUs (AMD EPYC 9755)."]}